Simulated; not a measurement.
{"film": "amorphous Ga₂O₃", "defect": "one H in an oxygen vacancy", "series": "Single H atoms in oxygen vacancies in amorphous Ga₂O₃, from site to site", "method": "Plane-wave PAW DFT in our DFT code, at the one k-point (¼, ¼, ¼) and at the film's own fixed lattice. r²SCAN found the structures, with the middle of a smooth cutoff at 330 eV in the searches and then at 540 eV. HSE06, DD-PBE0 and HISS are single points at those structures, at 510 eV. DD-PBE0 has 1/ε∞ = 0.307 of exact exchange, by the film's calculated ε∞, and HISS is a double range-separated hybrid. An even number of electrons was relaxed without spin, and then tested for a lower magnetic state in r²SCAN, but in the hybrids only at saddles with a narrow gap. \"HSE06, relaxed\" is no single point, but has each structure converged again in HSE06. At each charge DFT relaxed starting structures about the site, and for a full shell that stayed there a learned potential proposed more. The lowest form at the site was taken, which needn't be the lowest in the cell. Where hops were searched, it then settled, step by step, into any lower minimum that it reaches with its electrons kept, either over less than 0.2 eV or, if that minimum is no hop away, by a way no higher than its lowest hop. Values are for the settled form unless they say otherwise. Only forms with the H on metal were searched, and a hydroxyl beside trapped electrons may lie lower. Further electrons count as the defect's if a metal within 4.2 Å of the H has a good share of them, so their trap may be a new bond beside it. Some starts at −1 moved metals or an O by 1 to 3 Å to make room for one, and how fast such a form arises is unknown. The learned potential followed up only the first round of those starts, and only where that gave a new or lower form. A hop moves an O or H by over 1.5 Å to another site, or changes what an H is bonded to. It keeps any trapped electrons at every minimum and saddle on its way, and in r²SCAN has a barrier back of at least 0.15 eV. Its barrier is r²SCAN's highest saddle over the start, with no zero-point energy or correction for images. Where it has several, those within 0.1 eV of that one were tested too, and some lower ones, as where its prefactor is large. Its rate adds the waiting time over any of them that lengthens the wait by a quarter or more in some method. An untested one may still be the slowest. A rate is along that one way, and counts no time in any minimum but the start. A hop's end may fall further. A single hop may be undone, so these aren't the activation energies of diffusion. Climbing-image nudged elastic bands (NEBs) ran towards the likeliest neighbouring minima. A saddle was sought at each hump, and any that converged was relaxed down both sides, until saddles, or NEBs with no hump, joined the two ends, or a few rounds had run. The lowest hops found are given, with each sort of end in turn. Rates are from harmonic transition-state theory with quantum modes and no thermal expansion, times Skodje and Truhlar's tunnelling factor for a parabolic barrier. A prefactor is one saddle's rate divided by exp(−barrier/kT), so it includes the zero-point energy, which the barrier leaves out. Every method's rate has r²SCAN's prefactor, in which any other mode within 15 cm⁻¹ of zero counts as 15. The modes are the whole cell's, at the lower cutoff. Structures and charges are r²SCAN's. In, Ga and Zn count as bonded to O within 2.65, 2.35 and 2.5 Å, and to H within 2.45, 2.2 and 2.25. A bond to O is broken or made if it passes that by 0.15 Å on both sides. Coordinates are in Å from the O, the vacant site, the H or the middle of two H.", "film's_making": "The film is modelled by 8 cubic, periodic and stoichiometric cells of 180 atoms, with no surface and no hydrogen of their own. A learned potential cooled each from a melt, at 10 K/ps from 1,900 to 700 K, at no pressure. r²SCAN relaxed the cells to zero pressure, though a cube keeps a shear stress of about 1 GPa, and aged them: it put a vacancy (neutral, and +2) or a proton at each O, or a hydride beside each metal atom, relaxed, undid that and relaxed again, and kept any form that was over 0.04 eV lower with no O–O or metal–metal bond. A wider search can still find lower ones. A sputtered or ALD film isn't made so, and its structure may differ.", "known_errors": "At 34 sites r²SCAN's search was repeated with twice the effort and another seed. Of their 50 lowest barriers, 37 stayed within 0.05 eV. The rest moved by a median of 24%, and three several-fold, mostly as the defect began in another form. At the full cutoff and with opposite finite differences, 12 hops' r²SCAN prefactors moved by 0.08 of a decade (root mean square; 20%), but the harmonic approximation itself wasn't tested. Converged again in cells eight times as large, in r²SCAN at the lower cutoff, 61 barriers moved by 0.10 eV (root mean square; 12% of their mean), and most where the defect rearranges the film widely. Nine more had saddles whose filled level lay over r²SCAN's conduction edge or within 0.3 eV of it, and at least four of those ionised. Even with their electrons kept at the defect, the nine fell by 25% on average (17% in HSE06 at those structures), and two by over 75%. At the same structures, 31 r²SCAN barriers differed in VASP by 0.05 eV (root mean square; 6%). Against the RPA at the same structures, 36 barriers of defects with H were on average 12% lower in r²SCAN, and 7 to 8% in HSE06 and DD-PBE0, while HISS's scattered by 12%. For 24 of bare vacancies, the root mean square difference was 5% in HSE06 and DD-PBE0, 10% in r²SCAN and 14% in HISS.", "lab_check": "We found no measured barrier or rate that is known to be this defect's, so these values are unchecked. Models of films' anneals and transistors' drift that were built on like calculations have missed their tests against measurements.", "cell": {"atoms": "Ga72 O108", "side_Å": 12.91, "film's_density_g/cm³": 5.26}, "site": "cell 6, site 112 (Ga3), an O that was chosen at random, apart from its cell's others", "charges": [{"charge": "+1", "start": {"vacant_O_site_in_the_perfect_film": {"its_metals_(and_how_many_O_each_has)": "Ga at 1.83 Å (4 O), Ga at 1.90 Å (5 O), Ga at 1.93 Å (5 O)", "Bader_charge_e": -1.33, "electron's_potential_energy_over_the_mean_at_O_eV": -0.13}, "hydrogen_is": "H on metal", "hydrogen": [{"nearest_O_Å": 2.786, "its_metals": "Ga at 1.56 Å (3 O)", "Bader_charge_e": -0.42}]}, "search": "36 relaxations at neighbouring places, 29 NEBs and 35 saddles", "hops": [{"hop": "from H on metal to a hydroxyl", "saddles_on_the_way": 1, "H_moves_Å": [2.45], "film's_change": {"furthest_move": "Ga by 0.75 Å", "move_over_0.5_Å": "1 Ga"}, "saddle": {"its_unstable_mode_moves_most": "H", "hydrogen": [{"nearest_O_Å": 1.409, "next_O_Å": 2.47, "between_those_O_Å": 2.58, "nearest_O's_metals": "Ga at 1.82 Å (4 O), Ga at 1.91 Å (5 O)", "its_metals": "Ga at 1.75 Å (3 O)", "Bader_charge_e": 0.1}], "atoms_within_3.5_Å_of_the_moving_H_xyz": "H 0.00 0.00 0.00; O 1.03 0.74 -0.62; Ga -1.21 -0.24 1.24; O -1.12 0.84 -2.03; Ga 2.10 1.30 0.74; Ga 0.80 1.20 -2.45; O -1.56 1.53 1.89; O 2.46 -0.45 1.44; O 1.60 -2.29 -0.76; O -0.31 -0.62 2.90; Ga -1.89 2.24 -1.17; Ga 0.73 -2.00 -2.38; O 1.33 2.06 2.18; O -1.14 -1.96 -2.39; O -0.83 3.19 -0.02; Ga 1.37 -1.35 2.70; Ga 3.06 -1.37 -0.05; O -3.11 -0.35 1.40; Ga 0.61 -3.39 0.39; O 1.41 -0.47 -3.14", "imaginary_wavenumber_cm⁻¹": 1095}, "end": {"hydrogen_is": "a hydroxyl", "hydrogen": [{"nearest_O_Å": 0.968, "next_O_Å": 2.09, "between_those_O_Å": 2.52, "nearest_O's_metals": "Ga at 1.87 Å (4 O), Ga at 1.98 Å (5 O)", "Bader_charge_e": 0.59}], "trapped_electrons": {"of_the_highest_filled_level": "Ga with 3 O has 25% (and gains 0.80 e), Ga with 4 O has 16% (and gains 0.46 e)", "closest_of_those_metals": "Ga–Ga at 2.70 Å, against 3.44 in the perfect film"}}, "end_over_the_start_eV": {"r²SCAN": -0.31, "HSE06": -0.37, "DD-PBE0": -0.34, "HISS": -0.27, "HSE06, relaxed": -0.37}, "barrier_eV": {"r²SCAN": 0.86, "HSE06": 0.92, "DD-PBE0": 0.97, "HISS": 1.05, "HSE06, relaxed": 0.93}, "barrier's_range_across_methods": {"eV": 0.18, "percent_of_their_mean": 19}, "zero-point_change_eV": -0.05, "rates": {"100 °C": {"prefactor_THz": 18.0, "log10_of_the_rate_per_second": {"r²SCAN": 1.6, "HSE06": 0.8, "DD-PBE0": 0.2, "HISS": -0.9, "HSE06, relaxed": 0.7}, "range_in_decades": 2.5, "H's_rate_over_D's": 3.0}, "250 °C": {"prefactor_THz": 8.0, "log10_of_the_rate_per_second": {"r²SCAN": 4.6, "HSE06": 4.0, "DD-PBE0": 3.6, "HISS": 2.8, "HSE06, relaxed": 4.0}, "range_in_decades": 1.8, "H's_rate_over_D's": 2.1}, "400 °C": {"prefactor_THz": 5.6, "log10_of_the_rate_per_second": {"r²SCAN": 6.3, "HSE06": 5.8, "DD-PBE0": 5.5, "HISS": 4.9, "HSE06, relaxed": 5.8}, "range_in_decades": 1.4, "H's_rate_over_D's": 1.8}}}, {"hop": "from H on metal to a hydroxyl", "saddles_on_the_way": 2, "H_moves_Å": [2.78], "film's_change": {"furthest_move": "Ga by 1.29 Å", "move_over_0.5_Å": "4 Ga and 2 O", "bonds_broken": "5 Ga–O", "bonds_made": "4 Ga–O"}, "saddle": {"its_unstable_mode_moves_most": "H", "hydrogen": [{"nearest_O_Å": 1.247, "next_O_Å": 2.86, "between_those_O_Å": 3.79, "nearest_O's_metals": "Ga at 1.77 Å (4 O), Ga at 1.87 Å (5 O)", "Bader_charge_e": 0.21}], "atoms_within_3.5_Å_of_the_moving_H_xyz": "H 0.00 0.00 0.00; O 0.04 -1.20 -0.32; Ga -0.19 1.50 0.91; Ga 1.78 -1.37 -0.01; Ga -0.92 -1.41 -1.91; O -2.18 1.59 0.94; O 0.10 -0.12 -2.88; O -2.36 -0.16 -1.69; O 0.95 1.33 2.52; O 2.26 -1.12 1.72; Ga -3.03 0.37 -0.07; O 2.77 -0.44 -1.26; O -1.13 -1.09 2.69; Ga 1.94 -0.06 -2.87", "imaginary_wavenumber_cm⁻¹": 926}, "end": {"hydrogen_is": "a hydroxyl", "hydrogen": [{"nearest_O_Å": 0.967, "next_O_Å": 2.29, "between_those_O_Å": 2.54, "nearest_O's_metals": "Ga at 1.86 Å (3 O), Ga at 1.93 Å (5 O)", "Bader_charge_e": 0.61}], "trapped_electrons": {"of_the_highest_filled_level": "Ga with 3 O has 19% (and gains 0.64 e), Ga with 3 O has 19% (and gains 0.62 e)", "closest_of_those_metals": "Ga–Ga at 2.41 Å, against 3.42 in the perfect film"}}, "end_over_the_start_eV": {"r²SCAN": -0.04, "HSE06": -0.08, "DD-PBE0": -0.01, "HISS": 0.11, "HSE06, relaxed": -0.11}, "barrier_eV": {"r²SCAN": 1.37, "HSE06": 1.43, "DD-PBE0": 1.51, "HISS": 1.7, "HSE06, relaxed": 1.43}, "barrier's_range_across_methods": {"eV": 0.33, "percent_of_their_mean": 22}, "zero-point_change_eV": -0.09, "rates": {"100 °C": {"prefactor_THz": 48.0, "log10_of_the_rate_per_second": {"r²SCAN": -4.8, "HSE06": -5.6, "DD-PBE0": -6.8, "HISS": -9.2, "HSE06, relaxed": -5.6}, "range_in_decades": 4.4, "H's_rate_over_D's": 1.9}, "250 °C": {"prefactor_THz": 30.0, "log10_of_the_rate_per_second": {"r²SCAN": 0.3, "HSE06": -0.2, "DD-PBE0": -1.1, "HISS": -2.9, "HSE06, relaxed": -0.3}, "range_in_decades": 3.2, "H's_rate_over_D's": 1.7}, "400 °C": {"prefactor_THz": 24.0, "log10_of_the_rate_per_second": {"r²SCAN": 3.1, "HSE06": 2.7, "DD-PBE0": 2.0, "HISS": 0.7, "HSE06, relaxed": 2.7}, "range_in_decades": 2.4, "H's_rate_over_D's": 1.5}}}, {"hop": "H moves among the metals, but ends on the same ones", "saddles_on_the_way": 1, "H_moves_Å": [3.62], "film's_change": {"furthest_move": "O by 1.65 Å", "move_over_0.5_Å": "3 O and 1 Ga", "bonds_broken": "2 Ga–O", "bonds_made": "4 Ga–O"}, "saddle": {"its_unstable_mode_moves_most": "H", "hydrogen": [{"nearest_O_Å": 1.701, "its_metals": "Ga at 1.54 Å (3 O)", "Bader_charge_e": -0.16}], "atoms_within_3.5_Å_of_the_moving_H_xyz": "H 0.00 0.00 0.00; Ga 0.35 1.32 -0.72; O -0.32 -1.63 0.36; O 2.10 1.47 0.22; O -1.24 1.44 -1.80; O 0.39 0.14 2.62; Ga 1.25 1.60 1.90; Ga -2.12 -1.82 0.17; Ga 1.01 -2.69 0.83; O 2.72 -1.23 -0.69; O -2.82 -0.50 1.29; Ga -1.57 -0.28 2.72; Ga -2.24 0.08 -2.36; O 0.39 3.13 -0.93; O -2.41 -1.62 -1.63; O -0.05 2.93 1.75", "imaginary_wavenumber_cm⁻¹": 304}, "end": {"hydrogen_is": "H on metal", "hydrogen": [{"nearest_O_Å": 2.436, "its_metals": "Ga at 1.56 Å (3 O)", "Bader_charge_e": -0.43}]}, "end_over_the_start_eV": {"r²SCAN": 0.58, "HSE06": 0.57, "DD-PBE0": 0.57, "HISS": 0.58, "HSE06, relaxed": 0.58}, "barrier_eV": {"r²SCAN": 2.35, "HSE06": 2.36, "DD-PBE0": 2.39, "HISS": 2.46, "HSE06, relaxed": 2.37}, "barrier's_range_across_methods": {"eV": 0.11, "percent_of_their_mean": 5}, "zero-point_change_eV": -0.02, "rates": {"100 °C": {"prefactor_THz": 57.0, "log10_of_the_rate_per_second": {"r²SCAN": -18.0, "HSE06": -18.2, "DD-PBE0": -18.5, "HISS": -19.5, "HSE06, relaxed": -18.2}, "range_in_decades": 1.5, "H's_rate_over_D's": 1.3}, "250 °C": {"prefactor_THz": 56.0, "log10_of_the_rate_per_second": {"r²SCAN": -8.9, "HSE06": -9.0, "DD-PBE0": -9.2, "HISS": -10.0, "HSE06, relaxed": -9.1}, "range_in_decades": 1.1, "H's_rate_over_D's": 1.3}, "400 °C": {"prefactor_THz": 56.0, "log10_of_the_rate_per_second": {"r²SCAN": -3.8, "HSE06": -4.0, "DD-PBE0": -4.1, "HISS": -4.7, "HSE06, relaxed": -4.0}, "range_in_decades": 0.8, "H's_rate_over_D's": 1.3}}}]}], "note_on_the_runs": "A run of rough relaxations has up to four, with the time of all and the steps of the longest.", "run_times": ["rough r²SCAN relaxations of a search, in our DFT code, 9 runs (180 atoms): 492 to 639 s each on 8 vCPUs (AMD EPYC).", "rough r²SCAN bands, with their saddles and descents, in our DFT code, 29 runs (180 atoms): 202 to 2,959 s each on 8 vCPUs (AMD EPYC, Intel Xeon).", "r²SCAN saddle search and single point, in our DFT code, 3 runs (180 atoms): 300 to 420 s each on 8 vCPUs (AMD EPYC).", "single points in HSE06, DD-PBE0, HISS, with the search for lower states, in our DFT code, 6 runs (180 atoms): 37 to 53 s each on one H200.", "HSE06 saddle search and single point, in our DFT code, 3 runs (180 atoms): 25 to 38 s each on one H200.", "r²SCAN relaxation and single point, in our DFT code, 3 runs (180 atoms): 263 to 292 s each on 8 vCPUs (AMD EPYC).", "HSE06 relaxation and single point, in our DFT code, 3 runs (180 atoms): 23 to 28 s each on one H200.", "the whole cell's rough r²SCAN force constants, by finite differences, in our DFT code, 4 runs (180 atoms): 171 to 198 s each on one H200."]}